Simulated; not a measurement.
{"material": "I-42d CdSiAs₂(110) on F-43m CdTe(110)", "family": "junctions of semiconductors and insulators", "design": {"substrate": "CdTe", "film": "CdSiAs2", "fit": 1}, "method": "One abrupt interface between two stoichiometric slabs in vacuum, at 0 K, with the film strained to the substrate. Indices are on the axes of each space group's standard setting. Each crystal was relaxed beforehand in r²SCAN+rVV10 in VASP. The learned potential PET-MAD ranked its faces and endings, and with D3 chose the arrangement, and but for magnetic metals and some other magnets set the film's thinning and inner displacements and each slab's far face, which DFT holds as they are. r²SCAN+rVV10 in our DFT code (PAW, 480 eV, dipole correction) relaxed up to 6 Å on each side of the interface, and the same atoms of each slab alone, for up to three pairs of endings. The values are those of the pair with the highest work of separation less the cost of its two cuts, which is the potential's less what the bare slabs gain in DFT. Band edges are those of the unstrained bulk crystals in HSE06, plus any spin–orbit shift from r²SCAN in VASP, lined up by the atoms' potentials in each slab's middle, and followed to the interface along any field there.", "check_against_measurements": {"summary": "The valence offsets were compared with published measurements on 103 pairs, whatever face was measured, and the conduction offsets on 40, many of them derived from measured gaps. They were 0.91 and 0.93 eV off (root mean square). Half of the valence offsets were within 0.38 eV, but 19 missed by over 1 eV, and the worst by 3.9 eV. Sorted afterwards, those with a face that is said to be made neutral by a partly filled plane, or with a warning of a field, did no better than predicting no change, and those with a gap of over 6 eV were about 1.2 eV off. The work and the dipole are unchecked. About a fifth of the library was added after this comparison: most of its magnets, ordered alloys and semimetals, every crystal of over 24 atoms, and those with Pr, Nd or a noble gas.", "properties": {"valence offset": {"bar": "missed, with a mean error in a change of 0.92 eV, against a bar of 0.35 and 1.76 for predicting no change", "least_change_taken_as_resolved": "0.95 eV"}, "conduction offset": {"bar": "missed, with a mean error in a change of 0.70 eV, against a bar of 0.35 and 1.42 for predicting no change", "least_change_taken_as_resolved": "0.95 eV"}}}, "known_limit": "Our DFT code often warns that a k-mesh, which is shifted off Γ, lacks the crystal's symmetry. For 107 bulk crystals with that warning, the HSE06 gaps were within 0.1 eV of VASP's. Its effect on the slabs is untested.", "warnings": ["Nothing tests how far the two crystals would react in time, or whether this interface could be grown. Other faces, endings or oxygen contents can give very different values."], "caution": "Some of these results are doubtful; see the notes after them.", "substrate": {"formula": "CdTe", "space_group": "F-43m", "lattice_lengths_A": [6.527, 6.527, 6.527], "face": "(110)", "cells_in_the_ending": 1, "outer_planes_before_relaxing": "CdTe, CdTe at 2.3 Å", "on_the_relaxed_bare_face": "each element's outermost atom lies at a depth of 0.0 Å for Te and 0.8 Å for Cd", "hse06_gap_eV": 1.29, "r2scan_rvv10_gap_without_spin_orbit_coupling_eV": 1.17, "spin_orbit_coupling_included": true, "bare_ionisation_energy_eV": 5.45, "bare_electron_affinity_eV": 4.16}, "film": {"formula": "CdSiAs2", "space_group": "I-42d", "lattice_lengths_A": [5.9, 5.9, 10.918], "face": "(110)", "cells_in_the_ending": 1, "outer_planes_before_relaxing": "CdSiAs, As at 0.3 Å, CdSiAs at 2.2 Å, As at 2.4 Å", "on_the_relaxed_bare_face": "each element's outermost atom lies at a depth of 0.0 Å for As, 0.9 Å for Cd and 1.0 Å for Si", "note": "The lattice lengths are the unstrained crystal's, and the bare levels the strained film's.", "hse06_gap_eV": 1.45, "r2scan_rvv10_gap_without_spin_orbit_coupling_eV": 1.13, "spin_orbit_coupling_included": true, "bare_ionisation_energy_eV": 5.3, "bare_electron_affinity_eV": 3.85}, "fit": "2 cells of CdSiAs₂(110) on 3 of CdTe(110), with [1-10] along [1-1-2], in 90.4 Å² and 148 atoms; the film is strained by +3.5% and −4.2% in the plane and −0.4% along its normal", "values": {"valence_offset_eV": 0.24, "conduction_offset_eV": 0.41, "work_of_separation_J_per_m2": 0.46, "shortest_distance_across_A": 2.57, "interface_dipole_eV": 0.09, "alignment": "staggered (type II), with the lower conduction edge in CdTe and the higher valence edge in CdSiAs₂"}, "standard_errors": {}, "definitions": {"valence_offset_eV": "The film's valence edge less the substrate's.", "conduction_offset_eV": "The film's conduction edge less the substrate's.", "work_of_separation_J_per_m2": "The energy to part the interface into two relaxed slabs, with the film still strained.", "shortest_distance_across_A": "The shortest distance between an atom of the substrate and one of the film.", "interface_dipole_eV": "How far joining raises the film's levels against the substrate's, from where a common vacuum level puts them."}, "search": ["the learned potential PET-MAD, with D3's dispersion, relaxed 32 placings, and has a work of separation of 0.49 J/m² for this one", "CdTe ends, before relaxing and in one cell of its face, in CdTe, CdTe at 2.3 Å", "CdSiAs₂ ends, before relaxing and in one cell of its face, in CdSiAs, As at 0.3 Å, CdSiAs at 2.2 Å, As at 2.4 Å"], "other_endings": [], "bonding": "shortest distance across 2.57 Å (Si–Cd, the film's atom first); contacts within 1.17 times their covalent radii and 0.7 Å of both atoms' shortest: Si–Cd 1.1 per nm² at 2.57 Å, As–Cd 2.2 per nm² at 2.58–2.84 Å, As–Te 1.1 per nm² at 2.63 Å, Cd–Te 2.2 per nm² at 2.81–2.90 Å", "structure": {"cell_A": [[4.615, 6.527, 0.0], [-9.23, 6.527, 0.0], [0.0, 0.0, 57.6]], "symbols": "Cd Te Cd Te Cd Te Cd Te Cd Te Cd Te Cd Te Cd Te Cd Te Cd Te Cd Te Cd Te Cd Te Cd Te Cd Te Cd Te Cd Te Cd Te Cd Te Cd Te Cd Te Cd Te Cd Te Cd Te Cd Te Cd Te Cd Te Cd Te Cd Te Cd Te As Cd Si As As Cd Si As As Cd Si As As Cd Si As As Cd Si As As Cd Si As As Cd Si As As Cd Si As As Cd Si As As Cd Si As As Cd Si As As Cd Si As As Cd Si As As Cd Si As As Cd Si As As Cd Si As As Cd Si As As Cd Si As As Cd Si As As Cd Si As As Cd Si As As Cd Si As", "substrate_atoms": 60, "positions_from_the_learned_potential_A": [[-2.31, 10.26, 7.33], [-4.62, 11.57, 6.52], [-4.62, 6.46, 8.94], [-2.31, 8.11, 9.07], [-2.31, 9.79, 11.33], [-4.62, 11.42, 11.33], [-4.62, 13.05, 13.64], [-2.31, 8.16, 13.64], [-2.31, 9.79, 15.95], [-4.62, 11.42, 15.95], [-4.62, 6.53, 18.25], [-2.31, 8.16, 18.25], [-2.31, 9.79, 20.56], [-4.62, 11.42, 20.56], [-4.62, 6.53, 22.87], [-2.31, 8.16, 22.87], [-2.31, 9.71, 25.21], [-4.62, 11.36, 25.2], [-4.93, 6.66, 27.37], [-2.31, 7.84, 27.29], [2.3, 3.73, 7.33], [-0.0, 5.04, 6.52], [-4.62, 12.99, 8.94], [-6.93, 8.11, 9.07], [2.31, 3.26, 11.33], [0.0, 4.9, 11.33], [0.0, 6.53, 13.64], [-6.92, 8.16, 13.64], [2.31, 3.26, 15.95], [0.0, 4.9, 15.95], [0.0, 0.0, 18.25], [-6.92, 8.16, 18.25], [-6.92, 9.79, 20.56], [0.0, 4.9, 20.56], [0.0, 0.0, 22.87], [-6.92, 8.16, 22.87], [2.26, 3.32, 25.08], [0.04, 4.98, 25.18], [-4.63, 12.57, 27.72], [-7.36, 8.15, 27.28], [-2.31, 3.73, 7.33], [-4.62, 5.04, 6.52], [-0.0, 6.46, 8.94], [2.3, 8.11, 9.07], [-2.31, 3.26, 11.33], [-4.62, 4.9, 11.33], [-4.62, 6.53, 13.64], [2.31, 8.16, 13.64], [-2.31, 3.26, 15.95], [-4.62, 4.9, 15.95], [0.0, 6.53, 18.25], [2.31, 8.16, 18.25], [-2.31, 3.26, 20.56], [-4.62, 4.9, 20.56], [0.0, 6.53, 22.87], [2.31, 8.16, 22.87], [-2.24, 3.33, 25.17], [-4.67, 4.86, 25.17], [0.25, 6.64, 27.44], [-3.0, 2.6, 27.92], [0.53, 5.25, 51.08], [2.69, 6.28, 50.11], [0.39, 3.26, 50.09], [-1.73, 2.36, 50.54], [-0.47, 8.61, 48.67], [-0.37, 5.96, 48.62], [-5.15, 9.35, 48.51], [-5.14, 11.68, 48.24], [-1.78, 1.9, 46.58], [0.67, 2.76, 46.39], [2.99, 6.09, 46.38], [0.75, 5.38, 46.26], [-5.02, 11.91, 44.5], [-2.76, 2.79, 44.33], [-7.39, 6.06, 44.33], [-0.58, 8.4, 44.16], [0.58, 5.14, 42.42], [3.01, 6.05, 42.25], [0.68, 2.8, 42.25], [-1.56, 2.13, 42.08], [-0.4, 8.65, 40.34], [-7.38, 6.05, 40.17], [-2.78, 2.8, 40.17], [-5.19, 11.67, 40.0], [-1.73, 1.88, 38.26], [0.7, 2.79, 38.09], [2.99, 6.06, 38.09], [0.75, 5.39, 37.92], [-5.02, 11.91, 36.18], [-2.76, 2.79, 36.01], [-7.39, 6.06, 36.01], [-0.58, 8.4, 35.85], [0.57, 5.12, 34.12], [3.0, 6.05, 33.95], [0.61, 2.78, 33.95], [-1.63, 2.12, 33.74], [-0.45, 8.61, 31.99], [-0.3, 6.02, 31.81], [-2.84, 2.85, 31.81], [-5.08, 11.74, 31.76], [-1.53, 1.91, 30.01], [1.1, 2.82, 29.68], [3.08, 6.03, 29.79], [0.87, 5.37, 29.61], [-6.39, 5.25, 51.08], [-4.23, 6.28, 50.11], [-1.92, 9.78, 50.09], [-4.03, 8.88, 50.54], [-7.4, 8.61, 48.67], [-7.29, 5.96, 48.62], [-2.84, 2.82, 48.51], [-2.84, 5.16, 48.24], [-4.08, 8.42, 46.58], [-1.63, 9.29, 46.39], [-3.93, 6.09, 46.38], [-6.18, 5.38, 46.26], [-2.71, 5.39, 44.5], [-5.07, 9.31, 44.33], [-0.47, 6.06, 44.33], [-7.5, 8.4, 44.16], [-6.35, 5.14, 42.42], [-3.91, 6.05, 42.25], [-1.62, 9.33, 42.25], [-3.86, 8.65, 42.08], [-7.33, 8.65, 40.34], [-0.45, 6.05, 40.17], [-5.08, 9.33, 40.17], [-2.89, 5.14, 40.0], [-4.04, 8.4, 38.26], [-1.61, 9.32, 38.09], [-3.93, 6.06, 38.09], [-6.17, 5.39, 37.92], [-2.71, 5.39, 36.18], [-5.07, 9.31, 36.01], [-0.47, 6.06, 36.01], [-7.5, 8.4, 35.85], [-6.27, 5.15, 34.11], [-3.83, 6.04, 33.92], [-1.61, 9.34, 33.94], [-3.85, 8.64, 33.84], [-7.34, 8.63, 32.1], [-7.22, 6.01, 31.79], [-5.14, 9.41, 32.02], [-2.82, 5.19, 31.6], [-4.42, 8.46, 30.04], [-1.84, 9.15, 29.8], [-4.57, 6.18, 30.43], [-6.29, 5.2, 29.34]], "relaxed_positions_A": [[-2.31, 10.26, 7.33], [-4.62, 11.57, 6.52], [-4.62, 6.46, 8.94], [-2.31, 8.11, 9.07], [-2.31, 9.79, 11.33], [-4.62, 11.42, 11.33], [-4.62, 13.05, 13.64], [-2.31, 8.16, 13.64], [-2.31, 9.79, 15.95], [-4.62, 11.42, 15.95], [-4.62, 6.53, 18.25], [-2.31, 8.16, 18.25], [-2.31, 9.79, 20.56], [-4.62, 11.42, 20.56], [-4.62, 6.53, 22.87], [-2.31, 8.16, 22.87], [-2.3, 9.73, 25.2], [-4.62, 11.36, 25.18], [-4.96, 6.7, 27.35], [-2.33, 7.85, 27.28], [2.3, 3.73, 7.33], [-0.0, 5.04, 6.52], [-4.62, 12.99, 8.94], [-6.93, 8.11, 9.07], [2.31, 3.26, 11.33], [0.0, 4.9, 11.33], [0.0, 6.53, 13.64], [-6.92, 8.16, 13.64], [2.31, 3.26, 15.95], [0.0, 4.9, 15.95], [0.0, 0.0, 18.25], [-6.92, 8.16, 18.25], [-6.92, 9.79, 20.56], [0.0, 4.9, 20.56], [0.0, 0.0, 22.87], [-6.92, 8.16, 22.87], [2.26, 3.33, 25.07], [0.04, 4.99, 25.17], [-4.65, 12.56, 27.71], [-7.38, 8.16, 27.24], [-2.31, 3.73, 7.33], [-4.62, 5.04, 6.52], [-0.0, 6.46, 8.94], [2.3, 8.11, 9.07], [-2.31, 3.26, 11.33], [-4.62, 4.9, 11.33], [-4.62, 6.53, 13.64], [2.31, 8.16, 13.64], [-2.31, 3.26, 15.95], [-4.62, 4.9, 15.95], [0.0, 6.53, 18.25], [2.31, 8.16, 18.25], [-2.31, 3.26, 20.56], [-4.62, 4.9, 20.56], [0.0, 6.53, 22.87], [2.31, 8.16, 22.87], [-2.22, 3.31, 25.2], [-4.65, 4.86, 25.18], [0.22, 6.65, 27.45], [-3.0, 2.61, 27.93], [0.54, 5.25, 51.1], [2.7, 6.28, 50.13], [0.39, 3.25, 50.11], [-1.72, 2.35, 50.56], [-0.47, 8.61, 48.69], [-0.36, 5.96, 48.64], [-5.14, 9.34, 48.53], [-5.13, 11.68, 48.26], [-1.77, 1.89, 46.6], [0.68, 2.76, 46.41], [3.0, 6.08, 46.4], [0.76, 5.37, 46.28], [-5.01, 11.91, 44.51], [-2.75, 2.78, 44.35], [-7.38, 6.06, 44.34], [-0.57, 8.4, 44.18], [0.58, 5.14, 42.44], [3.02, 6.05, 42.27], [0.69, 2.8, 42.27], [-1.55, 2.12, 42.1], [-0.39, 8.65, 40.36], [-7.37, 6.05, 40.19], [-2.77, 2.8, 40.19], [-5.19, 11.66, 40.02], [-1.72, 1.87, 38.28], [0.71, 2.79, 38.11], [3.0, 6.06, 38.11], [0.76, 5.39, 37.94], [-5.01, 11.91, 36.2], [-2.75, 2.78, 36.03], [-7.38, 6.06, 36.03], [-0.57, 8.4, 35.86], [0.57, 5.11, 34.13], [3.0, 6.05, 33.97], [0.62, 2.77, 33.97], [-1.62, 2.12, 33.76], [-0.44, 8.61, 31.99], [-0.27, 6.02, 31.82], [-2.83, 2.84, 31.84], [-5.11, 11.73, 31.77], [-1.53, 1.91, 30.01], [1.08, 2.8, 29.67], [3.07, 6.01, 29.79], [0.86, 5.35, 29.59], [-6.38, 5.25, 51.1], [-4.22, 6.28, 50.13], [-1.91, 9.78, 50.11], [-4.03, 8.88, 50.56], [-7.39, 8.61, 48.69], [-7.28, 5.96, 48.64], [-2.84, 2.81, 48.53], [-2.83, 5.15, 48.26], [-4.08, 8.42, 46.6], [-1.63, 9.29, 46.41], [-3.93, 6.08, 46.4], [-6.17, 5.37, 46.28], [-2.7, 5.38, 44.51], [-5.06, 9.31, 44.35], [-0.46, 6.06, 44.34], [-7.49, 8.4, 44.18], [-6.34, 5.14, 42.44], [-3.91, 6.05, 42.27], [-1.61, 9.33, 42.27], [-3.85, 8.65, 42.1], [-7.32, 8.65, 40.36], [-0.45, 6.05, 40.19], [-5.08, 9.32, 40.19], [-2.88, 5.14, 40.02], [-4.03, 8.4, 38.28], [-1.6, 9.31, 38.11], [-3.92, 6.06, 38.11], [-6.16, 5.39, 37.94], [-2.7, 5.38, 36.2], [-5.06, 9.31, 36.03], [-0.46, 6.06, 36.03], [-7.49, 8.4, 35.86], [-6.29, 5.15, 34.12], [-3.83, 6.05, 33.94], [-1.6, 9.33, 33.95], [-3.84, 8.65, 33.84], [-7.34, 8.64, 32.1], [-7.26, 6.01, 31.8], [-5.13, 9.39, 32.01], [-2.8, 5.18, 31.64], [-4.41, 8.45, 30.03], [-1.85, 9.17, 29.82], [-4.51, 6.15, 30.43], [-6.28, 5.21, 29.38]], "largest_force_eV_per_A": 0.038}, "notes_on_the_results": {"warnings": ["The joined cell has rearranged, moving an atom of Te in CdTe by 1.3 Å, and another search could end elsewhere."]}, "run_times": ["structure search with the learned potential PET-MAD and D3 (148 atoms): 248 s on 16 vCPUs (AMD EPYC).", "r²SCAN+rVV10 potentials and edges of a bulk crystal in our DFT code, 2 runs (2 to 8 atoms): 4 to 9 s each on 16 vCPUs (AMD EPYC, Intel Xeon).", "HSE06 band edges of a bulk crystal in our DFT code, 2 runs (2 to 8 atoms): 9 to 12 s each on 16 vCPUs (AMD EPYC).", "r²SCAN+rVV10 relaxation of a slab in our DFT code, 3 runs (60 to 148 atoms): 24 to 300 s each on 16 vCPUs (AMD EPYC).", "r²SCAN+rVV10 single point of a slab in our DFT code, 3 runs (60 to 148 atoms): 40 to 357 s each on 16 vCPUs (AMD EPYC, Intel Xeon)."]}